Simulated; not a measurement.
{"title": "Diffusion of Ge through Mo₃Si, as an interstitial", "series": ["Ge in silicides, between the sites", "Guests in Mo₃Si, between the sites"], "method": "Plane-wave PAW DFT in our DFT code, in a neutral periodic cell of the ideal crystal, of fixed size, at 0 K, with no zero-point energy or spin–orbit coupling. The learned potential PET-MAD-S 1.6 proposed starting structures, and gives none of the values. r²SCAN relaxed them with quicker settings: a 2×2×2 k-mesh, a smearing of 0.2 eV, coarser grids, larger cores for a host's late metals, and plane waves that fade out around 390 eV. r²SCAN's energies are single points at those structures, on a 5×5×5 mesh (interpolated from a coarser one) with that cutoff at 450 eV and a search for lower electronic and magnetic states, and are extrapolated from a smearing of 0.1 eV to none. PBEsol, RPBE and optB86b-vdW gave single points on the coarse mesh, with spin only where r²SCAN has moments and with those structures stretched to each one's own lattice, and take r²SCAN's correction for the mesh.", "search": "The potential found 13 forms and tried 73 paths between them. r²SCAN then made 40 relaxations, screened the saddles that could matter by single points, and made 37 climbing-image elastic bands, from bent starts. No saddle's vibrations were calculated. The search lets the guest push out a host atom that stays near, but adds no other defect to the ideal crystal. This is diffusion through the perfect lattice, while in a real film grain boundaries are often much faster.", "definitions": "The migration barrier is the highest saddle of the lowest path found on which the guest can travel without end, over the defect's lowest form. The highest saddle over the guest's own element is the solution energy plus the barrier. The guest comes from diamond-cubic Ge. A relaxation volume is by how much the defect would swell a free crystal, and directions are on the conventional cell's three axes.", "known_errors": "Interstitials' barriers in compounds haven't been checked against measurements. In tests, a final mesh 1.6 times as dense moved 9 barriers by 0.01 eV on average (0.4% of their size, and 0.03 eV at most), and 21 vacancies' formation energies by 0.03 eV on average (1.4% of their size, and 0.13 eV at most). Cells of twice the size moved 14 barriers by 0.09 eV on average (3.0% of their size, and 0.39 eV at most), and 12 vacancies' formation energies by 0.07 eV on average (2.3% of their size, and 0.29 eV at most). VASP in our DFT code's place moved 7 barriers by 0.01 eV on average (0.3% of their size, and 0.02 eV at most), and 4 vacancies' formation energies by 0.01 eV on average (0.3% of their size, and 0.02 eV at most). The search can miss a lower path or form. Of 53 routes that a test searched again, twice as hard and with other potentials, 4 ended with a saddle or a resting form over 0.1 eV lower, and 2 with one that much higher, by up to 23% of the barrier. ", "doubts": ["Some of these results are doubtful; see the notes after them."], "host": {"name": "Mo₃Si", "structure": "Cr₃Si type (A15)", "space_group": "Pm-3n (223)", "r²SCAN lattice constants, Å": [4.884, 4.884, 4.884], "r²SCAN bulk modulus, GPa": 264, "supercell": "128 sites, at least 13.81 Å from their images", "formation energy, eV per atom": {"r²SCAN": -0.33, "PBEsol": -0.37, "RPBE": -0.31, "optB86b-vdW": -0.31}, "r²SCAN mean Bader charges, e": {"Mo": 0.21, "Si": -0.62}, "r²SCAN chemical potentials, in eV from the pure elements'": {"Mo-rich": {"Mo": 0.0, "Si": -1.32}, "Si-rich": {"Mo": -0.44, "Si": 0.0}}}, "values": {"migration barrier, eV": {"r²SCAN": 1.15, "PBEsol": 1.18, "RPBE": 1.14, "optB86b-vdW": 1.12}, "solution energy, eV": {"r²SCAN": 6.56, "PBEsol": 6.28, "RPBE": 6.07, "optB86b-vdW": 6.16}, "highest saddle over the guest's own element, eV": {"r²SCAN": 7.71, "PBEsol": 7.46, "RPBE": 7.21, "optB86b-vdW": 7.28}, "directions": "That barrier is for travel in all three dimensions.", "agreement": "r²SCAN, PBEsol, RPBE and optB86b-vdW put the migration barrier from 1.12 to 1.18 eV, a spread of 5% of r²SCAN's value."}, "rates": {"about": "Each is log₁₀ of a rate in s⁻¹, as ν exp(−E/kT) with that functional's energy. ν is 3 THz, the frequency in a sine-shaped well of the limiting hop's r²SCAN height, length and mass. That leaves out the entropy and the number of equivalent hops, which can add two or more decades, and an error of 0.1 eV is 0.75 decades at 400 °C.", "one interstitial's passages over the highest saddle": {"100 °C": {"r²SCAN": -3.1, "PBEsol": -3.4, "RPBE": -2.9, "optB86b-vdW": -2.6}, "400 °C": {"r²SCAN": 3.9, "PBEsol": 3.7, "RPBE": 4.0, "optB86b-vdW": 4.1}, "800 °C": {"r²SCAN": 7.1, "PBEsol": 7.0, "RPBE": 7.1, "optB86b-vdW": 7.2}}}, "the lowest form, in r²SCAN": {"form": "The guest lies off the sites, 1.05 Å from the nearest. Empty or shared site: Mo (1.1 Å from the guest). An atom of Mo (2.9 Å from the guest) stands on a site of Si. An atom of Si lies off the sites, 2.13 Å from the guest.", "guest's nearest atoms' distances, Å": {"Si": [2.13, 2.26], "Mo": [2.41, 2.46, 2.52, 2.6, 2.7]}, "guest's Bader charge, e": -1.15, "guest's Bader volume, Å³": 14.9, "guest's moment, μB": 0.0, "relaxation volume, Å³": 21.8, "atoms around the guest (x y z from it, Å)": "Si 0.03 -2.11 -0.31; Si -1.45 1.73 -0.05; Mo 1.36 1.56 1.24; Mo 1.36 1.59 -1.30; Mo -2.27 -1.10 -0.04; Mo 2.37 -1.07 0.01; Mo -1.18 0.19 2.42; Mo -1.22 0.21 -2.49; Mo 1.24 -1.05 -2.45; Si 1.25 -1.06 2.44"}, "the highest saddle, in r²SCAN": {"on a hop in which": "the guest moves 1.57 Å and an atom of Mo moves 1.24 Å", "guest's nearest atoms' distances, Å": {"Si": [2.11], "Mo": [2.26, 2.39, 2.4, 2.62, 2.62, 2.69]}, "guest's Bader charge, e": -0.89, "guest's Bader volume, Å³": 14.5, "guest's moment, μB": 0.0, "relaxation volume, Å³": 24.2, "atoms around the guest (x y z from it, Å)": "Si -0.01 1.37 -1.61; Mo 0.00 -2.24 0.35; Mo 1.30 0.95 1.77; Mo -1.31 0.95 1.77; Mo 2.41 -0.39 -0.93; Mo -2.42 -0.39 -0.93; Mo 0.00 -1.63 -2.14; Mo 0.00 -1.62 2.74; Si 2.44 -1.64 1.53; Si -2.45 -1.64 1.53; Mo 2.43 2.07 -0.93; Mo -2.44 2.07 -0.93; Mo 0.00 3.33 0.29"}, "path": {"about": "Energies here are r²SCAN's with the quicker settings, over form A, which is the lowest with the final ones. These hops can be repeated without end, and each round advances the guest by 2.44 Å along [0 1 0] on average.", "forms": {"A": {"energy, eV": 0.0, "form": "The guest lies off the sites, 1.05 Å from the nearest. Empty or shared site: Mo (1.1 Å from the guest). An atom of Mo (2.9 Å from the guest) stands on a site of Si. An atom of Si lies off the sites, 2.13 Å from the guest."}, "B": {"energy, eV": 0.07, "form": "The guest is on a site of Si, 0.09 Å from its centre. Empty or shared site: Mo (2.8 Å from the guest). An atom of Si (2.5 Å from the guest) lies off the sites, 2.29 Å from an atom of Mo. An atom of Mo (3.8 Å from the guest) lies off the sites, 2.29 Å from an atom of Si."}, "C": {"energy, eV": 0.99, "form": "The guest lies off the sites, 0.99 Å from the nearest. Empty or shared site: Si (1.0 Å from the guest). An atom of Si lies off the sites, 2.09 Å from the guest."}, "D": {"energy, eV": 0.47, "form": "The guest lies off the sites, 0.86 Å from the nearest. Empty or shared site: Mo (0.9 Å from the guest). An atom of Mo lies off the sites, 2.34 Å from the guest."}}, "hops": [{"from": "B", "to": "C", "in which": "an atom of Si moves 2.38 Å and an atom of Mo moves 1.4 Å", "top, eV": 1.04}, {"from": "C", "to": "D", "in which": "the guest moves 1.57 Å and an atom of Mo moves 1.24 Å", "top, eV": 1.09}, {"from": "D", "to": "C", "in which": "the guest moves 1.57 Å and an atom of Mo moves 1.24 Å", "top, eV": 1.09}, {"from": "C", "to": "B", "in which": "an atom of Si moves 2.38 Å and an atom of Mo moves 1.4 Å", "top, eV": 1.04}, {"from": "B", "to": "B", "in which": "an atom of Si moves 1.51 Å, an atom of Mo moves 1.33 Å and an atom of Mo moves 1.29 Å", "top, eV": 0.58}]}, "notes_on_the_results": {"doubts": ["The search stopped with hops still untried that might give a lower path."]}, "run_times": ["r²SCAN relaxation of the perfect supercell, in our DFT code (128 atoms): 153 s on 16 vCPUs (Intel Xeon).", "r²SCAN single points at the full cutoff, on the fine mesh with a search for lower electronic states, and on the coarse mesh, in our DFT code, 5 runs (128 to 129 atoms): 41 to 60 s each on one H100.", "single points in PBEsol, RPBE, optB86b-vdW, in our DFT code, 2 runs (128 to 129 atoms): 12 to 26 s each on one H100.", "relaxations of a reference crystal or molecule in each functional, in our DFT code, 8 runs (1 to 8 atoms): 5 to 21 s each on 8 vCPUs (AMD EPYC).", "a search for forms and paths with the learned potential PET-MAD-S 1.6, which only proposes structures, 2 runs (129 atoms): 3,163 to 7,446 s each on 8 vCPUs (AMD EPYC).", "a stretch of the search for the lowest path, which is many r²SCAN relaxations and elastic bands, in our DFT code (129 atoms): 2,140 s on one H100."]}